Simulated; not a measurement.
{"formula": "Rb2ZrF6", "space_group": "Cmcm", "property": "effective masses", "method": {"name": "r²SCAN without spin–orbit coupling or phonons, as the bare bands' conductivity masses, averaged over each edge's carriers at 300 K", "program": "The DFT code and BoltzTraP2 26.3.1"}, "notes": ["A carrier's mass is the harmonic mean over directions.", "The distance to the next band is the least at one k-point, among the states within 0.1 eV of the edge.", "A density-of-states mass gives the effective density of states at 300 K, and can lie under the conductivity mass where a band isn't parabolic.", "Values are capped at 50 mₑ. A heavier mass is only rough, and the interpolation's noise can make it far too light.", "The remaining notes are on the crystal's structure and ground state.", "The gap of a halide in r²SCAN is typically 25 to 35% too narrow, by our tests."], "caution": "Some of these results are doubtful; see the notes after them.", "values": {"electron_mass_mₑ": 26, "electron_masses_by_direction_mₑ": {"along c": 9.2, "along b": "over 50", "along a": "over 50"}, "electron_density_of_states_mass_mₑ": 20, "effective_density_of_conduction_states_at_300_K_per_cm3": 2.3e+21, "conduction_bottom_at": "Γ", "distance_to_the_next_conduction_band_eV": 0.0, "hole_mass_mₑ": 21, "hole_masses_by_direction_mₑ": {"along a": 14, "along c": 21, "along b": "over 50"}, "hole_density_of_states_mass_mₑ": 18, "effective_density_of_valence_states_at_300_K_per_cm3": 1.9e+21, "valence_top_at": "Γ", "distance_to_the_next_valence_band_eV": 0.0}, "structure": {"cell": {"a": 6.787, "b": 11.958, "c": 7.006}, "sites": [["Rb", "8f", 0, 0.1556, 0.0007], ["Zr", "4c", 0, 0.451, 0.25], ["F", "8f", 0, 0.4042, 0.5452], ["F", "8g", 0.1833, 0.3097, 0.25], ["F", "8g", 0.2164, 0.0092, 0.25]], "relaxed_in": "r²SCAN", "starting_structure": "a guess, made by putting other elements into another crystal's structure, and relaxing or resizing it with learned potentials"}, "ground_state": {"method": "r²SCAN", "program": "dft", "energy_above_hull_meV_per_atom": 0, "magnetic_order": "none"}, "notes_on_the_results": {"notes": ["Electrons, whose edge lies at Γ: 9.25 mₑ along c, 190 along b and 290 along a, with a harmonic mean of 25.7. Their density-of-states mass, with all bands and valleys, is 20.5 mₑ. At the edge's own wavevector, the next band lies 0.24 eV higher. Among the states within 0.1 eV of the edge, that vertical distance falls to zero.", "Holes, whose edge lies at Γ: 13.8 mₑ along a, 20.8 along c and 52 along b, with a harmonic mean of 21.5. Their density-of-states mass, with all bands and valleys, is 18.0 mₑ. At the edge's own wavevector, the next band lies 0.18 eV lower. Among the states within 0.1 eV of the edge, that vertical distance falls to zero.", "A check of the slopes at some points suggests that the interpolation makes the electrons about 10% too heavy."], "on_the_method": {"known_error": "We have no test on bands as narrow as its electrons' and holes', whose masses depend strongly on the functional, and whose real carriers often hop as small polarons."}}, "run_times": {"this_property": ["r²SCAN single point with band energies, 5 runs (18 atoms, 36 k-points): from 7 s (bands at 39 k-points) to 22 s (bands at 147 k-points) on 16 vCPUs, summing to 70 s.", "r²SCAN single point with band energies (18 atoms, 36 k-points, bands at 1 k-point): 13 s on 4 vCPUs (Intel Xeon).", "BoltzTraP2, band interpolation and Boltzmann transport (18 atoms, 8 bands, 264 irreducible k-points): 7 s on 4 vCPUs (AMD EPYC).", "Together these used 20 vCPU-minutes."]}}